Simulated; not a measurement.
{"formula": "Li3Pt2Ge2", "space_group": "R-3m", "property": "Bader charges", "method": {"name": "r²SCAN, with Bader's analysis of the density", "program": "our DFT code", "known_error": "In our tests on over 100 crystals, our DFT code's and VASP's mean charges of an element differed by 0.01 e in the median, and by about 0.3 e at most, in perchlorates, where our DFT code's match a calculation with all the electrons."}, "notes": ["A Bader charge is not an oxidation state: in a salt it's usually smaller, and in an alloy it also counts how the atoms share the space.", "Our own script averages the atoms' charges, and gives any maximum of the density on a bond between two like atoms of a non-metal or metalloid to those atoms.", "Electrons between the atoms, as in an electride, count as an atom's unless the density has a maximum there.", "The values leave out spin–orbit coupling."], "caution": "The crystal's structure or ground state is in some doubt; see the notes after the results.", "values": {"mean_charges_e": {"Li": 0.86, "Pt": -1.39, "Ge": 0.1}, "mean_basin_volumes_Å3": {"Li": 3.5, "Pt": 27.6, "Ge": 19.4}}, "structure": {"cell": {"a": 4.267, "c": 19.885}, "sites": [["Li", "3a", 0, 0, 0], ["Li", "6c", 0, 0, 0.1374], ["Pt", "6c", 0, 0, 0.2735], ["Ge", "6c", 0, 0, 0.4073]], "relaxed_in": "r²SCAN", "starting_structure": "a guess, made by putting other elements into another crystal's structure, and relaxing or resizing it with learned potentials"}, "ground_state": {"method": "r²SCAN", "program": "our DFT code", "energy_above_hull_meV_per_atom": 0, "magnetic_order": "none"}, "notes_on_the_results": {"notes": ["The remaining notes are on the crystal's structure and ground state.", "Learned potentials relaxed some other structures of this formula and put them higher, and DFT didn't calculate them, so one may still be lower."]}, "run_times": {"this_property": ["Our DFT code, r²SCAN single point with Bader charges (7 atoms, 864 k-points): 19 s on 4 vCPUs (Intel Xeon)."]}}